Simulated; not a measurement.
{"material": "amorphous Sr₄₅Si₃₉Al₁₆ oxide", "family": "silicate, aluminate and oxynitride glasses", "design": {"Al": 16, "Mg": 0, "Sr": 45, "La": 0, "Y": 0, "Sc": 0, "Ta": 0, "Ti": 0, "nitrogen": 0}, "nominal_atomic_percent": {"Sr": 18.22, "Si": 15.79, "Al": 6.48, "O": 59.51}, "method": "One small cell of this glass, which a learned potential quenched from the melt. r²SCAN in the DFT code relaxed the atoms without spin, in a cell whose volume the potential had set, and HSE06 was run on the result. A gap lies between a cell's highest filled and lowest empty levels at Γ, so tail and defect states count. The formation energy is from the elements' crystals and O₂ and N₂ molecules, with no correction. The quench is many orders of magnitude faster than any real melt's, and the glass has no hydrogen or pores, so a deposited film may be denser or lighter. This composition may crystallise or unmix when it is really melted.", "check_against_measurements": "None of these values has been checked against measurements.", "atoms_in_the_cell": {"Al": 6, "O": 47, "Si": 12, "Sr": 14}, "shows_crystalline_order": false, "formation_energy_ev_per_atom": -3.155, "r2scan_gap_ev": 4.306, "hse06_gap_ev": 5.374, "relaxation": {"converged": true, "steps": 8, "energy_change_ev": -0.078, "largest_force_left_ev_per_angstrom": 0.03}, "structure_from_the_learned_potential": {"cubic_cell_side_angstrom": 10.565, "positions_angstrom": {"Al": [[4.026, 1.748, 7.908], [2.245, 10.072, 8.765], [4.607, 0.151, 10.295], [5.852, 9.424, 1.616], [5.166, 1.99, 2.137], [3.304, 4.508, 9.293]], "O": [[6.954, 5.035, 8.596], [4.688, 4.555, 10.491], [7.834, 1.205, 3.936], [0.658, 0.27, 8.705], [0.276, 5.676, 5.84], [5.527, 4.229, 4.788], [2.898, 10.521, 10.301], [0.848, 4.997, 2.884], [9.557, 4.636, 9.288], [0.918, 1.933, 6.013], [3.399, 5.877, 8.267], [3.846, 5.583, 2.312], [5.745, 9.386, 10.323], [4.956, 7.052, 4.3], [5.231, 1.314, 9.153], [5.006, 2.374, 6.607], [6.522, 6.045, 2.315], [8.934, 1.354, 9.493], [5.999, 9.819, 3.399], [6.669, 2.48, 1.503], [8.865, 4.201, 6.894], [8.607, 6.767, 7.633], [4.809, 0.41, 1.49], [2.949, 3.022, 8.492], [1.705, 8.434, 3.332], [4.878, 7.902, 7.633], [5.277, 1.742, 3.998], [9.92, 7.983, 2.064], [7.678, 9.228, 1.587], [8.476, 7.108, 0.107], [3.1, 3.162, 4.929], [9.037, 9.878, 7.71], [3.298, 0.195, 7.542], [6.369, 10.451, 5.801], [9.626, 9.563, 10.412], [1.11, 2.372, 3.398], [2.683, 0.604, 4.422], [4.9, 7.941, 1.774], [9.637, 3.367, 1.901], [3.74, 2.947, 1.867], [9.677, 3.672, 4.494], [8.211, 5.782, 4.893], [2.606, 7.538, 6.288], [10.495, 10.414, 2.859], [2.278, 4.629, 0.231], [9.875, 8.683, 4.683], [2.258, 8.309, 8.666]], "Si": [[5.08, 6.638, 2.74], [4.714, 2.921, 5.143], [1.943, 1.962, 4.794], [0.083, 3.627, 3.138], [9.656, 10.536, 9.05], [0.164, 8.86, 3.287], [8.534, 5.264, 8.198], [8.9, 8.452, 0.823], [6.464, 0.494, 4.336], [3.305, 7.427, 7.745], [3.606, 4.41, 1.192], [9.451, 4.96, 5.534]], "Sr": [[7.45, 3.995, 3.255], [0.058, 7.84, 6.92], [0.419, 2.836, 8.19], [2.205, 0.284, 2.083], [3.932, 9.308, 5.243], [6.96, 2.94, 9.735], [7.712, 7.846, 3.82], [8.81, 1.084, 1.591], [2.325, 6.057, 4.403], [6.069, 5.923, 6.392], [6.581, 9.715, 8.006], [6.094, 6.737, 10.255], [10.471, 5.565, 0.721], [9.619, 0.524, 5.379]]}}, "structure_relaxed_by_dft": {"cubic_cell_side_angstrom": 10.565, "positions_angstrom": {"Al": [[3.983, 1.72, 7.893], [2.227, 10.068, 8.75], [4.598, 0.12, 10.293], [5.862, 9.434, 1.627], [5.154, 1.966, 2.146], [3.29, 4.496, 9.32]], "O": [[7.046, 5.014, 8.7], [4.697, 4.544, 10.486], [7.853, 1.18, 3.951], [0.655, 0.298, 8.713], [0.256, 5.653, 5.85], [5.533, 4.228, 4.8], [2.893, 10.495, 10.286], [0.824, 5.016, 2.903], [9.761, 4.836, 9.181], [0.948, 1.941, 5.978], [3.316, 5.87, 8.301], [3.862, 5.601, 2.32], [5.771, 9.381, 10.33], [5.009, 7.064, 4.309], [5.205, 1.267, 9.123], [4.947, 2.374, 6.599], [6.523, 6.039, 2.296], [8.934, 1.394, 9.498], [6.004, 9.825, 3.415], [6.659, 2.446, 1.497], [8.83, 4.209, 6.896], [8.499, 6.778, 7.537], [4.786, 0.391, 1.489], [2.936, 3.007, 8.515], [1.692, 8.408, 3.328], [4.859, 7.862, 7.673], [5.303, 1.749, 4.002], [9.892, 7.965, 2.078], [7.684, 9.241, 1.607], [8.506, 7.169, 0.045], [3.096, 3.189, 4.882], [9.031, 9.879, 7.758], [3.257, 0.172, 7.503], [6.359, 10.462, 5.829], [9.644, 9.62, 10.458], [1.082, 2.374, 3.363], [2.71, 0.627, 4.367], [4.912, 7.952, 1.787], [9.621, 3.393, 1.881], [3.77, 2.977, 1.895], [9.665, 3.664, 4.477], [8.213, 5.768, 4.856], [2.614, 7.516, 6.283], [10.489, 10.388, 2.87], [2.285, 4.63, 0.268], [9.889, 8.657, 4.707], [2.219, 8.304, 8.649]], "Si": [[5.096, 6.65, 2.749], [4.697, 2.932, 5.13], [1.955, 1.983, 4.735], [0.066, 3.641, 3.119], [9.661, 0.008, 9.072], [0.152, 8.84, 3.305], [8.574, 5.309, 8.193], [8.9, 8.481, 0.825], [6.469, 0.493, 4.358], [3.281, 7.408, 7.752], [3.63, 4.424, 1.204], [9.435, 4.938, 5.526]], "Sr": [[7.432, 3.98, 3.256], [0.041, 7.788, 6.964], [0.433, 2.907, 8.133], [2.2, 0.147, 2.065], [3.915, 9.323, 5.27], [6.908, 2.885, 9.718], [7.727, 7.831, 3.804], [8.82, 1.095, 1.605], [2.307, 6.039, 4.418], [6.12, 5.9, 6.409], [6.584, 9.652, 8.018], [6.112, 6.738, 10.29], [10.524, 5.649, 0.735], [9.638, 0.522, 5.386]]}}, "run_times": ["a learned potential's quench at 7 K/ps in LAMMPS, 4 melts to a run, 4 runs (400 atoms): 3,123 to 3,613 s each on 4 vCPUs (AMD EPYC).", "a learned potential's quench of 6 small cells in LAMMPS (79 atoms): 204 s on 4 vCPUs (AMD EPYC).", "r²SCAN relaxation, 6 runs (79 atoms): 37 to 92 s each on 16 vCPUs (AMD EPYC, Intel Xeon).", "r²SCAN single point, 6 runs (79 atoms): 6 to 15 s each on 16 vCPUs (AMD EPYC, Intel Xeon).", "HSE06 single point, 6 runs (79 atoms): 13 to 32 s each on 16 vCPUs (AMD EPYC)."]}